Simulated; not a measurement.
{"formula": "Fr2AgCl4", "space_group": "P4/mmm", "property": "orbital make-up of the electronic states", "method": {"name": "r²SCAN+rVV10, with Löwdin's projections of the states", "program": "our DFT code", "known_error": "In our tests on 61 crystals, our DFT code and VASP agreed within 0.05 eV on a centre and 1 point on a share nine times in ten, but another choice of orbitals often changes a share by 10 to 60% of itself, and typically moves a centre by 0.1 eV, or by 0.3 for an early metal's d and 0.7 for a metal's p."}, "notes": ["Our DFT code projects the states on free atoms' orbitals, made orthogonal by Löwdin's method, and our own script averages over energy, so counts and shares are approximate.", "A shell's centre is the mean energy of the middle 80% of its filled states, over all its element's atoms, and its marks are the means around their 10% and 90% points. Its count includes its share of the bonds, so a formally empty shell has one too.", "Energies are from the valence-band top, and states are counted down to −12 eV, or −17 for Cl 3p. A shell may have gaps between its marks, so its centre is a mean and needn't be a level. Weight in a distant band can pull a mark far out, and the centre too.", "The shares of the highest filled and the lowest empty state are means over any states that are degenerate with them. Those within 0.3 eV can differ, since a flatter band nearby can outweigh that state.", "The rest of the states lies in shells that aren't named, such as most elements' outer s, or in no orbital, as between the atoms. Most metals' empty p shells aren't projected on, so their neighbours' counts and shares take in part of that weight.", "The values leave out spin–orbit coupling.", "The remaining notes are on the crystal's structure and ground state.", "Nearly all the compounds of Fr from which the hull is built are copies of like elements' compounds, so a missing competing phase is likelier than usual.", "Without a U, the gap in r²SCAN+rVV10 of a compound with moments on an open d shell can be several times too narrow.", "r²SCAN+rVV10 can choose the wrong magnetic order, or give one to a crystal that really has none."], "values": {"filled_shells": {"Ag 4d": {"electrons_per_atom": 9.5, "centre_eV": -3.59, "lower_mark_eV": -4.7, "upper_mark_eV": -1.6}, "Cl 3p": {"electrons_per_atom": 5.6, "centre_eV": -1.92, "lower_mark_eV": -3.9, "upper_mark_eV": -1.1}}, "shares_within_0.3_eV_of_the_valence_band_top_percent": {"Cl 3p": 71, "Ag 4d": 27, "the rest": 2}, "shares_within_0.3_eV_of_the_conduction_band_bottom_percent": {"Cl 3p": 64, "Ag 4d": 34, "the rest": 2}, "shares_of_the_highest_filled_state_percent": {"Cl 3p": 71, "Ag 4d": 27, "the rest": 2}, "shares_of_the_lowest_empty_state_percent": {"Cl 3p": 64, "Ag 4d": 34, "the rest": 2}}, "structure": {"cell": {"a": 7.764, "c": 4.562}, "sites": [["Fr", "2e", 0, 0.5, 0.5], ["Ag", "1a", 0, 0, 0], ["Cl", "4j", 0.2225, 0.2225, 0]], "relaxed_in": "r²SCAN+rVV10", "starting_structure": "a guess, made by putting other elements into another crystal's structure, with its cell estimated from like compounds, by learned potentials and a fit to DFT's volumes"}, "ground_state": {"method": "r²SCAN+rVV10", "program": "our DFT code", "energy_above_hull_meV_per_atom": 81, "magnetic_order": "antiferromagnetic"}, "run_times": {"this_property": ["Our DFT code, r²SCAN+rVV10 single point with density of states (14 atoms, 4×4×4 k-mesh, 8×8×8 k-mesh for the density of states, spin-polarised): 57 s on 16 vCPUs (Intel Xeon)."]}}